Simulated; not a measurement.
{"series": "Reactions of SiH3I in the gas: exchange at Si–I", "what_changes": "the other molecule", "about": "These values are gathered from the members' own records, and the series may have further members that aren't given here. A pair of members is compared in the methods that have both. The methods disagree on it if two put it in opposite orders, each by more than any stated margin, and it's otherwise too close to tell if one is within that margin. Signs are counted likewise. A percentage is null where the mean size is within the margin. Agreement between methods doesn't show that they're right.", "quantities": [{"quantity": "the reaction's enthalpy at 298 K, in kJ/mol", "methods_and_checks": ["Single points in def2-TZVPD in PySCF, on ωB97X-D3(BJ) structures (or in a few cases ωB97X-V's) that the learned potential OrbMol-v2 proposed, with harmonic thermal terms. Each is one reaction of free molecules in the gas, which was listed by rule, and the pair may react faster in another way. Against measurements on small molecules, ωB97M-V missed three of our five marks. Its reaction enthalpies are off by 7 kJ/mol on average (8%) in 27 cases with no transition metal, which passed, and by 20 (24%) in 14 with one, which missed. Its 16 rates of abstraction are off threefold on average, which passed. Its 12 other rates are off twentyfold, and their changes between like cases by 106%, which missed. The worst are its only two of transition metals: Ti(NMe2)4 with NH3 is ten million times too slow, for no known reason, and Fe(CO)4 with H2, which changes spin, 20,000 times too fast. Its 20 activation energies are off by 7 kJ/mol (42%), which missed. In that order CCSD(T), which lacks that Ti case, is off by 6%, 16%, elevenfold, eightfold and 21%. Four more cases have no calculated rate. Nearly all the rates are of silanes and germanes, and none is of Mo, W, Ru, Rh or Ir, nor of an exchange between centres, a silylation, an addition to an oxo or a transfer of O."], "members": [{"member": "SiH3I + AlH3 → SiH4 + AlH2I", "ωB97M-V": -75.1, "PW6B95-D3(BJ)": -76.2, "PBE0-D3(BJ)": -75.1, "r²SCAN-D4": -78.4}, {"member": "SiH3I + BH3 → SiH4 + BH2I", "ωB97M-V": 3.0, "PW6B95-D3(BJ)": -0.4, "PBE0-D3(BJ)": -0.2, "r²SCAN-D4": -2.7}, {"member": "SiH3I + SiH4 → Si2H6 + HI", "ωB97M-V": 79.2, "PW6B95-D3(BJ)": 75.7, "PBE0-D3(BJ)": 70.1, "r²SCAN-D4": 73.4}], "agreement": {"margin": 4.0, "all methods": {"on_each_member's_sign": {"agree": 2, "disagree": 0, "too_close_to_tell": 1}, "on_each_pair's_order": {"agree": 3, "disagree": 0}}, "PW6B95-D3(BJ) against ωB97M-V": {"on_each_member's_sign": {"agree": 2, "disagree": 0, "too_close_to_tell": 1}, "on_each_pair's_order": {"agree": 3, "disagree": 0}, "mean_difference": -2.67, "mean_absolute_difference_as_percent_of_the_mean_size": 5.1, "mean_absolute_difference_in_changes_between_members_as_percent_of_their_mean_size": 1.6}, "PBE0-D3(BJ) against ωB97M-V": {"on_each_member's_sign": {"agree": 2, "disagree": 0, "too_close_to_tell": 1}, "on_each_pair's_order": {"agree": 3, "disagree": 0}, "mean_difference": -4.1, "mean_absolute_difference_as_percent_of_the_mean_size": 7.8, "mean_absolute_difference_in_changes_between_members_as_percent_of_their_mean_size": 5.9}, "r²SCAN-D4 against ωB97M-V": {"on_each_member's_sign": {"agree": 2, "disagree": 0, "too_close_to_tell": 1}, "on_each_pair's_order": {"agree": 3, "disagree": 0}, "mean_difference": -4.93, "mean_absolute_difference_as_percent_of_the_mean_size": 9.4, "mean_absolute_difference_in_changes_between_members_as_percent_of_their_mean_size": 1.6}}}, {"quantity": "the enthalpy of the fastest path's highest saddle over the free reactants at 298 K, in kJ/mol", "methods_and_checks": ["Single points in def2-TZVPD in PySCF, on ωB97X-D3(BJ) structures (or in a few cases ωB97X-V's) that the learned potential OrbMol-v2 proposed, with harmonic thermal terms. Each is one reaction of free molecules in the gas, which was listed by rule, and the pair may react faster in another way. Against measurements on small molecules, ωB97M-V missed three of our five marks. Its reaction enthalpies are off by 7 kJ/mol on average (8%) in 27 cases with no transition metal, which passed, and by 20 (24%) in 14 with one, which missed. Its 16 rates of abstraction are off threefold on average, which passed. Its 12 other rates are off twentyfold, and their changes between like cases by 106%, which missed. The worst are its only two of transition metals: Ti(NMe2)4 with NH3 is ten million times too slow, for no known reason, and Fe(CO)4 with H2, which changes spin, 20,000 times too fast. Its 20 activation energies are off by 7 kJ/mol (42%), which missed. In that order CCSD(T), which lacks that Ti case, is off by 6%, 16%, elevenfold, eightfold and 21%. Four more cases have no calculated rate. Nearly all the rates are of silanes and germanes, and none is of Mo, W, Ru, Rh or Ir, nor of an exchange between centres, a silylation, an addition to an oxo or a transfer of O."], "members": [{"member": "SiH3I + AlH3 → SiH4 + AlH2I", "ωB97M-V": 8.3, "PW6B95-D3(BJ)": -5.0, "PBE0-D3(BJ)": -8.4, "r²SCAN-D4": -7.9}, {"member": "SiH3I + BH3 → SiH4 + BH2I", "ωB97M-V": 42.5, "PW6B95-D3(BJ)": 27.2, "PBE0-D3(BJ)": 20.6, "r²SCAN-D4": 25.4}, {"member": "SiH3I + SiH4 → Si2H6 + HI", "ωB97M-V": 218.7, "PW6B95-D3(BJ)": 202.7, "PBE0-D3(BJ)": 189.4, "r²SCAN-D4": 190.3}], "agreement": {"margin": 4.0, "all methods": {"on_each_member's_sign": {"agree": 2, "disagree": 1}, "on_each_pair's_order": {"agree": 3, "disagree": 0}}, "PW6B95-D3(BJ) against ωB97M-V": {"on_each_member's_sign": {"agree": 2, "disagree": 1}, "on_each_pair's_order": {"agree": 3, "disagree": 0}, "mean_difference": -14.9, "mean_absolute_difference_as_percent_of_the_mean_size": 16.5, "mean_absolute_difference_in_changes_between_members_as_percent_of_their_mean_size": 1.3}, "PBE0-D3(BJ) against ωB97M-V": {"on_each_member's_sign": {"agree": 2, "disagree": 1}, "on_each_pair's_order": {"agree": 3, "disagree": 0}, "mean_difference": -22.6, "mean_absolute_difference_as_percent_of_the_mean_size": 25.2, "mean_absolute_difference_in_changes_between_members_as_percent_of_their_mean_size": 6.0}, "r²SCAN-D4 against ωB97M-V": {"on_each_member's_sign": {"agree": 2, "disagree": 1}, "on_each_pair's_order": {"agree": 3, "disagree": 0}, "mean_difference": -20.6, "mean_absolute_difference_as_percent_of_the_mean_size": 22.9, "mean_absolute_difference_in_changes_between_members_as_percent_of_their_mean_size": 5.8}}}]}